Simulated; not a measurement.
{"series": "The Σ19 (32-50) twin boundary in WC type crystals", "what_changes": "the crystal", "about": "These values are gathered from the members' own records, and the series may have further members that aren't given here. A pair of members is compared in the methods that have both. The methods disagree on it if two put it in opposite orders, each by more than any stated margin, and it's otherwise too close to tell if one is within that margin. Signs are counted likewise. A percentage is null where the mean size is within the margin. Agreement between methods doesn't show that they're right.", "quantities": [{"quantity": "the boundary's energy, in J/m²", "methods_and_checks": ["DFT at 0 K in the DFT code, on the lowest form that a search with potentials found, but for any that was set aside. r²SCAN relaxed it, and PBEsol and RPBE are single points, scaled to their own bulk volumes. The boundary has the crystal's own composition. The parted faces keep the boundary's repeat, with no larger reconstruction, and may keep part of the boundary. A larger repeat or a further search may find a weaker cut. Our energies of conducting compounds' boundaries have no lab check, as we found no usable measurement."], "members": [{"member": "MoP", "r²SCAN": 1.256, "PBEsol": 1.162, "RPBE": 1.092}, {"member": "TaN", "note": "Few or none of the search's random starts led straight to this form, so a lower one may well exist. On average its cut runs about 3 Å to one side of the boundary's plane, so one face may keep most or all of the boundary.", "r²SCAN": 2.168, "PBEsol": 2.167, "RPBE": 1.833}, {"member": "WC", "r²SCAN": 3.683, "PBEsol": 3.67, "RPBE": 3.372}], "agreement": {"margin": 0.02, "all methods": {"on_each_member's_sign": {"agree": 3, "disagree": 0}, "on_each_pair's_order": {"agree": 3, "disagree": 0}}, "PBEsol against r²SCAN": {"on_each_member's_sign": {"agree": 3, "disagree": 0}, "on_each_pair's_order": {"agree": 3, "disagree": 0}, "mean_difference": -0.036, "mean_absolute_difference_as_percent_of_the_mean_size": 1.5, "mean_absolute_difference_in_changes_between_members_as_percent_of_their_mean_size": 3.8}, "RPBE against r²SCAN": {"on_each_member's_sign": {"agree": 3, "disagree": 0}, "on_each_pair's_order": {"agree": 3, "disagree": 0}, "mean_difference": -0.27, "mean_absolute_difference_as_percent_of_the_mean_size": 11.4, "mean_absolute_difference_in_changes_between_members_as_percent_of_their_mean_size": 7.0}}}, {"quantity": "the work of separation, in J/m²", "methods_and_checks": ["DFT at 0 K in the DFT code, on the lowest form that a search with potentials found, but for any that was set aside. r²SCAN relaxed it, and PBEsol and RPBE are single points, scaled to their own bulk volumes. The boundary has the crystal's own composition. The parted faces keep the boundary's repeat, with no larger reconstruction, and may keep part of the boundary. A larger repeat or a further search may find a weaker cut. Our energies of conducting compounds' boundaries have no lab check, as we found no usable measurement."], "members": [{"member": "MoP", "r²SCAN": 3.69, "PBEsol": 4.18, "RPBE": 3.12}, {"member": "TaN", "note": "Few or none of the search's random starts led straight to this form, so a lower one may well exist. On average its cut runs about 3 Å to one side of the boundary's plane, so one face may keep most or all of the boundary.", "r²SCAN": 3.97, "PBEsol": 4.14, "RPBE": 2.98}, {"member": "WC", "r²SCAN": 4.56, "PBEsol": 4.82, "RPBE": 3.8}], "agreement": {"margin": 0.04, "all methods": {"on_each_member's_sign": {"agree": 3, "disagree": 0}, "on_each_pair's_order": {"agree": 2, "disagree": 1}}, "PBEsol against r²SCAN": {"on_each_member's_sign": {"agree": 3, "disagree": 0}, "on_each_pair's_order": {"agree": 2, "disagree": 0, "too_close_to_tell": 1}, "mean_difference": 0.307, "mean_absolute_difference_as_percent_of_the_mean_size": 7.5, "mean_absolute_difference_in_changes_between_members_as_percent_of_their_mean_size": 36.8}, "RPBE against r²SCAN": {"on_each_member's_sign": {"agree": 3, "disagree": 0}, "on_each_pair's_order": {"agree": 2, "disagree": 1}, "mean_difference": -0.773, "mean_absolute_difference_as_percent_of_the_mean_size": 19.0, "mean_absolute_difference_in_changes_between_members_as_percent_of_their_mean_size": 48.3}}}, {"quantity": "the excess volume, in Å³/Å²", "methods_and_checks": ["DFT at 0 K in the DFT code, on the lowest form that a search with potentials found, but for any that was set aside. r²SCAN relaxed it, and PBEsol and RPBE are single points, scaled to their own bulk volumes. The boundary has the crystal's own composition. The parted faces keep the boundary's repeat, with no larger reconstruction, and may keep part of the boundary. A larger repeat or a further search may find a weaker cut. Our energies of conducting compounds' boundaries have no lab check, as we found no usable measurement."], "members": [{"member": "MoP", "r²SCAN": 0.05}, {"member": "TaN", "note": "Few or none of the search's random starts led straight to this form, so a lower one may well exist. On average its cut runs about 3 Å to one side of the boundary's plane, so one face may keep most or all of the boundary.", "r²SCAN": 0.21}, {"member": "WC", "r²SCAN": 0.15}]}]}